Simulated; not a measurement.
{"material": "P-4m2 AlInAs₂(100) [zincblende (110)] on Amm2 BaTiO₃(100)", "family": "junctions of semiconductors and insulators", "design": {"substrate": "BaTiO3 Amm2", "film": "AlInAs2", "fit": 1}, "method": "One abrupt interface between two stoichiometric slabs in vacuum, at 0 K, with the film strained to the substrate. Indices are on the axes of each space group's standard setting. Each crystal was relaxed beforehand in r²SCAN+rVV10 in VASP. The learned potential PET-MAD ranked its faces and endings, and with D3 chose the arrangement, and but for magnetic metals and some other magnets set the film's thinning and inner displacements and each slab's far face, which DFT holds as they are. r²SCAN+rVV10 in our DFT code (PAW, 480 eV, dipole correction) relaxed up to 6 Å on each side of the interface, and the same atoms of each slab alone, for up to three pairs of endings. The values are those of the pair with the highest work of separation less the cost of its two cuts, which is the potential's less what the bare slabs gain in DFT. Band edges are those of the unstrained bulk crystals in HSE06, plus any spin–orbit shift from r²SCAN in VASP, lined up by the atoms' potentials in each slab's middle, and followed to the interface along any field there.", "check_against_measurements": {"summary": "The valence offsets were compared with published measurements on 103 pairs, whatever face was measured, and the conduction offsets on 40, many of them derived from measured gaps. They were 0.91 and 0.93 eV off (root mean square). Half of the valence offsets were within 0.38 eV, but 19 missed by over 1 eV, and the worst by 3.9 eV. Sorted afterwards, those with a face that is said to be made neutral by a partly filled plane, or with a warning of a field, did no better than predicting no change, and those with a gap of over 6 eV were about 1.2 eV off. The work and the dipole are unchecked. About a fifth of the library was added after this comparison: most of its magnets, ordered alloys and semimetals, every crystal of over 24 atoms, and those with Pr, Nd or a noble gas.", "properties": {"valence offset": {"bar": "missed, with a mean error in a change of 0.92 eV, against a bar of 0.35 and 1.76 for predicting no change", "least_change_taken_as_resolved": "0.95 eV"}, "conduction offset": {"bar": "missed, with a mean error in a change of 0.70 eV, against a bar of 0.35 and 1.42 for predicting no change", "least_change_taken_as_resolved": "0.95 eV"}}}, "warnings": ["Under this face, AlInAs₂'s ordered cell has planes with unlike shares of In and Al, where a random alloy's are alike. So its bare levels and the values belong to this ordering and ending, and needn't be the alloy's.", "AlInAs₂ is a small ordered cell, which stands for a crystal whose mixed atoms are usually disordered. Its gap and band edges may differ from a random one's by a few tenths of an eV.", "Nothing tests how far the two crystals would react in time, or whether this interface could be grown. Other faces, endings or oxygen contents can give very different values."], "caution": "Some of these results are doubtful; see the notes after them.", "substrate": {"formula": "BaTiO3", "space_group": "Amm2", "lattice_lengths_A": [3.972, 5.668, 5.683], "face": "(100)", "cells_in_the_ending": 1, "outer_planes_before_relaxing": "TiO₂, BaO at 2.0 Å", "on_the_relaxed_bare_face": "each element's outermost atom lies at a depth of 0.0 Å for O, 0.1 Å for Ti and 1.9 Å for Ba", "hse06_gap_eV": 3.52, "r2scan_rvv10_gap_without_spin_orbit_coupling_eV": 2.44, "spin_orbit_coupling_included": true, "bare_ionisation_energy_eV": 7.51, "bare_electron_affinity_eV": 3.99}, "film": {"formula": "AlInAs2", "space_group": "P-4m2", "lattice_lengths_A": [4.14, 4.14, 5.898], "face": "(100)", "cells_in_the_ending": 1, "outer_planes_before_relaxing": "AlAs, InAs at 2.1 Å", "on_the_relaxed_bare_face": "each element's outermost atom lies at a depth of 0.0 Å for As, 0.8 Å for Al and 2.2 Å for In", "note": "The lattice lengths are the unstrained crystal's, and the bare levels the strained film's.", "hse06_gap_eV": 1.4, "r2scan_rvv10_gap_without_spin_orbit_coupling_eV": 1.22, "spin_orbit_coupling_included": true, "bare_ionisation_energy_eV": 5.41, "bare_electron_affinity_eV": 4.02}, "fit": "2 cells of AlInAs₂(100) on 3 of BaTiO₃(100), with [010] along [011], in 48.3 Å² and 123 atoms; the film is strained by +2.1% and −3.1% in the plane and −0.1% along its normal", "values": {"valence_offset_eV": 3.12, "conduction_offset_eV": 1.01, "work_of_separation_J_per_m2": 0.95, "shortest_distance_across_A": 1.82, "interface_dipole_eV": 1.03, "alignment": "staggered (type II), with the lower conduction edge in BaTiO₃ and the higher valence edge in AlInAs₂"}, "standard_errors": {"valence_offset_eV": 0.2, "conduction_offset_eV": 0.2, "interface_dipole_eV": 0.2}, "definitions": {"valence_offset_eV": "The film's valence edge less the substrate's.", "conduction_offset_eV": "The film's conduction edge less the substrate's.", "work_of_separation_J_per_m2": "The energy to part the interface into two relaxed slabs, with the film still strained.", "shortest_distance_across_A": "The shortest distance between an atom of the substrate and one of the film.", "interface_dipole_eV": "How far joining raises the film's levels against the substrate's, from where a common vacuum level puts them.", "standard_errors": "Rough allowances for tied endings, a field in a slab, charge in r²SCAN's bands or a semimetal's gap on the k-mesh. They aren't statistical, and leave out the method's own error."}, "search": ["the learned potential PET-MAD, with D3's dispersion, relaxed 64 placings of 4 pairs of endings, and has a work of separation of 0.96 J/m² for this one", "BaTiO₃ ends, before relaxing and in one cell of its face, in TiO₂, BaO at 2.0 Å", "AlInAs₂ ends, before relaxing and in one cell of its face, in AlAs, InAs at 2.1 Å", "AlInAs₂'s indices are on its ordered cell's axes, and its (100) is the (110) face of its parent zincblende"], "other_endings": ["in the same DFT with AlInAs₂ ending in InAs, AlAs at 2.1 Å, which ranks 0.27 J/m² behind: valence offset +2.70 eV, conduction offset +0.58 eV, dipole +0.50 eV and work of separation 0.68 J/m², with a bare ionisation energy of 5.31 eV for AlInAs₂ and In–O nearest across (its joined cell's furthest atom, of O, moved 0.56 Å; less sure, for the start of a reaction or of mixing)", "in the same DFT with BaTiO₃ ending in BaO, TiO₂ at 2.0 Å, which ranks 0.66 J/m² behind: valence offset −0.83 eV, conduction offset −2.94 eV, dipole +0.67 eV and work of separation 0.30 J/m², with a bare ionisation energy of 3.91 eV for BaTiO₃ and As–Ba nearest across (its joined cell's furthest atom, of Al, moved 0.64 Å; less sure, for a field in a slab)"], "bonding": "shortest distance across 1.82 Å (Al–O, the film's atom first); contacts within 1.17 times their covalent radii and 0.7 Å of both atoms' shortest: Al–O 4.1 per nm² at 1.82–1.85 Å, As–Ti 6.2 per nm² at 2.56–3.20 Å", "structure": {"cell_A": [[4.013, 0.0, 0.0], [0.032, 12.04, 0.0], [0.0, 0.0, 56.0]], "symbols": "Ba O Ti O O Ba O Ti O O Ba O Ti O O Ba O Ti O O Ba O Ti O O Ba O Ti O O Ba O Ti O O Ba O Ti O O Ba O Ti O O Ba O Ti O O Ba O Ti O O Ba O Ti O O Ba O Ti O O Ba O Ti O O Ba O Ti O O In As Al As In As Al As In As Al As In As Al As In As Al As In As Al As In As Al As In As Al As In As Al As In As Al As In As Al As In As Al As", "substrate_atoms": 75, "positions_from_the_learned_potential_A": [[0.04, 12.04, 6.6], [2.07, 2.06, 6.55], [1.98, 1.97, 8.44], [2.05, 0.07, 8.46], [0.07, 2.05, 8.46], [0.01, 0.0, 10.49], [2.07, 2.06, 10.49], [1.97, 1.97, 12.46], [2.06, 0.08, 12.46], [0.09, 2.06, 12.46], [0.01, 0.01, 14.44], [2.07, 2.06, 14.44], [1.97, 1.97, 16.43], [2.06, 0.08, 16.43], [0.09, 2.06, 16.43], [0.01, 0.01, 18.41], [2.07, 2.06, 18.41], [2.03, 1.9, 20.41], [2.02, 0.06, 20.41], [0.01, 2.03, 20.4], [0.03, 0.02, 22.54], [1.99, 1.96, 22.4], [1.74, 2.22, 24.42], [1.6, 0.48, 25.1], [3.98, 2.31, 24.3], [0.02, 4.01, 6.6], [2.08, 6.08, 6.55], [1.99, 5.99, 8.44], [2.06, 4.08, 8.46], [0.08, 6.06, 8.46], [0.02, 4.02, 10.49], [2.08, 6.08, 10.49], [1.98, 5.98, 12.46], [2.07, 4.09, 12.46], [0.1, 6.07, 12.46], [0.02, 4.02, 14.44], [2.08, 6.08, 14.44], [1.98, 5.98, 16.43], [2.07, 4.09, 16.43], [0.1, 6.07, 16.43], [0.02, 4.02, 18.41], [2.08, 6.08, 18.41], [1.98, 6.0, 20.3], [2.04, 4.14, 20.4], [0.09, 6.1, 20.39], [3.99, 3.98, 22.27], [2.08, 6.18, 22.4], [2.04, 5.95, 24.2], [2.0, 4.19, 23.96], [0.09, 5.95, 24.81], [0.03, 8.02, 6.6], [2.09, 10.09, 6.55], [2.01, 10.0, 8.44], [2.07, 8.1, 8.46], [0.09, 10.07, 8.46], [0.03, 8.03, 10.49], [2.09, 10.09, 10.49], [1.99, 9.99, 12.46], [2.08, 8.11, 12.46], [0.11, 10.08, 12.46], [0.03, 8.03, 14.44], [2.09, 10.09, 14.44], [1.99, 9.99, 16.43], [2.08, 8.11, 16.43], [0.11, 10.08, 16.43], [0.03, 8.03, 18.41], [2.09, 10.09, 18.41], [2.15, 10.02, 20.39], [2.07, 8.13, 20.39], [0.05, 10.09, 20.41], [0.07, 8.08, 22.32], [2.17, 10.11, 22.4], [2.05, 9.71, 24.36], [2.13, 7.94, 24.35], [0.27, 10.01, 24.28], [2.46, 8.07, 48.77], [0.43, 0.62, 49.45], [0.46, 11.52, 47.27], [2.46, 10.12, 47.19], [2.46, 8.5, 45.1], [0.43, 0.8, 45.15], [0.46, 11.53, 43.07], [2.47, 10.13, 43.06], [2.46, 8.52, 41.0], [0.44, 0.83, 41.0], [0.46, 11.53, 38.93], [2.47, 10.13, 38.93], [2.46, 8.52, 36.86], [0.44, 0.83, 36.86], [0.46, 11.53, 34.79], [2.47, 10.13, 34.79], [2.46, 8.52, 32.72], [0.44, 0.83, 32.73], [0.45, 11.47, 30.64], [2.44, 10.06, 30.64], [2.44, 8.46, 28.5], [0.48, 0.9, 28.69], [0.89, 11.73, 26.55], [2.79, 10.32, 26.74], [2.44, 2.05, 48.77], [0.45, 6.64, 49.45], [0.44, 5.5, 47.27], [2.45, 4.1, 47.19], [2.44, 2.48, 45.1], [0.45, 6.82, 45.15], [0.45, 5.51, 43.07], [2.45, 4.11, 43.06], [2.45, 2.5, 41.0], [0.45, 6.85, 41.0], [0.45, 5.51, 38.93], [2.45, 4.11, 38.93], [2.45, 2.5, 36.86], [0.45, 6.85, 36.86], [0.45, 5.51, 34.79], [2.45, 4.11, 34.79], [2.45, 2.5, 32.72], [0.45, 6.85, 32.73], [0.48, 5.57, 30.61], [2.49, 4.2, 30.76], [2.48, 2.52, 28.81], [0.41, 6.77, 28.45], [0.12, 5.18, 26.49], [2.13, 3.79, 26.61]], "relaxed_positions_A": [[0.04, 12.04, 6.6], [2.07, 2.06, 6.55], [1.98, 1.97, 8.44], [2.05, 0.07, 8.46], [0.07, 2.05, 8.46], [0.01, 0.0, 10.49], [2.07, 2.06, 10.49], [1.97, 1.97, 12.46], [2.06, 0.08, 12.46], [0.09, 2.06, 12.46], [0.01, 0.01, 14.44], [2.07, 2.06, 14.44], [1.97, 1.97, 16.43], [2.06, 0.08, 16.43], [0.09, 2.06, 16.43], [0.01, 0.01, 18.41], [2.07, 2.06, 18.41], [1.96, 1.9, 20.44], [2.06, 0.06, 20.41], [0.07, 2.03, 20.39], [0.01, 0.03, 22.57], [2.01, 1.96, 22.39], [1.75, 2.22, 24.45], [1.62, 0.47, 25.11], [3.98, 2.3, 24.31], [0.02, 4.01, 6.6], [2.08, 6.08, 6.55], [1.99, 5.99, 8.44], [2.06, 4.08, 8.46], [0.08, 6.06, 8.46], [0.02, 4.02, 10.49], [2.08, 6.08, 10.49], [1.98, 5.98, 12.46], [2.07, 4.09, 12.46], [0.1, 6.07, 12.46], [0.02, 4.02, 14.44], [2.08, 6.08, 14.44], [1.98, 5.98, 16.43], [2.07, 4.09, 16.43], [0.1, 6.07, 16.43], [0.02, 4.02, 18.41], [2.08, 6.08, 18.41], [1.97, 6.0, 20.33], [2.05, 4.14, 20.39], [0.11, 6.09, 20.39], [3.99, 3.98, 22.27], [2.09, 6.18, 22.39], [2.06, 5.93, 24.22], [1.98, 4.19, 23.93], [0.07, 5.93, 24.81], [0.03, 8.02, 6.6], [2.09, 10.09, 6.55], [2.01, 10.0, 8.44], [2.07, 8.1, 8.46], [0.09, 10.07, 8.46], [0.03, 8.03, 10.49], [2.09, 10.09, 10.49], [1.99, 9.99, 12.46], [2.08, 8.11, 12.46], [0.11, 10.08, 12.46], [0.03, 8.03, 14.44], [2.09, 10.09, 14.44], [1.99, 9.99, 16.43], [2.08, 8.11, 16.43], [0.11, 10.08, 16.43], [0.03, 8.03, 18.41], [2.09, 10.09, 18.41], [2.0, 10.02, 20.42], [2.09, 8.12, 20.39], [0.14, 10.09, 20.42], [0.06, 8.07, 22.35], [2.18, 10.11, 22.4], [2.04, 9.7, 24.38], [2.09, 7.92, 24.35], [0.26, 10.0, 24.26], [2.44, 8.07, 48.8], [0.41, 0.62, 49.49], [0.43, 11.52, 47.31], [2.44, 10.12, 47.23], [2.44, 8.5, 45.14], [0.41, 0.8, 45.18], [0.44, 11.52, 43.1], [2.45, 10.12, 43.1], [2.44, 8.52, 41.03], [0.42, 0.83, 41.03], [0.44, 11.52, 38.97], [2.45, 10.12, 38.96], [2.44, 8.52, 36.9], [0.42, 0.83, 36.9], [0.44, 11.52, 34.83], [2.45, 10.12, 34.83], [2.44, 8.52, 32.76], [0.42, 0.83, 32.76], [0.43, 11.48, 30.68], [2.43, 10.06, 30.66], [2.41, 8.46, 28.55], [0.45, 0.89, 28.68], [0.91, 11.71, 26.56], [2.81, 10.28, 26.74], [2.42, 2.05, 48.8], [0.43, 6.64, 49.49], [0.42, 5.5, 47.31], [2.42, 4.1, 47.23], [2.42, 2.48, 45.14], [0.43, 6.82, 45.18], [0.43, 5.5, 43.1], [2.43, 4.1, 43.1], [2.43, 2.5, 41.03], [0.43, 6.85, 41.03], [0.43, 5.5, 38.97], [2.43, 4.1, 38.96], [2.43, 2.5, 36.9], [0.43, 6.85, 36.9], [0.43, 5.5, 34.83], [2.43, 4.1, 34.83], [2.43, 2.5, 32.76], [0.43, 6.85, 32.76], [0.45, 5.56, 30.65], [2.46, 4.18, 30.78], [2.45, 2.51, 28.84], [0.38, 6.77, 28.47], [0.1, 5.21, 26.51], [2.1, 3.8, 26.61]], "largest_force_eV_per_A": 0.066}, "notes_on_the_results": {"warnings": ["In r²SCAN's narrower gaps the two crystals' bands overlap, so charge that passes between them may make the offsets too small.", "The crystals have begun to react or mix, and the values include that. These atoms have lost at least half of their shortest bonds to their own crystal, and are bonded to the other: 1 O of BaTiO₃ (from Ti to Al)."]}, "run_times": ["structure search with the learned potential PET-MAD and D3 (123 atoms): 337 s on 16 vCPUs (Intel Xeon).", "r²SCAN+rVV10 potentials and edges of a bulk crystal in our DFT code, 2 runs (4 to 5 atoms): 4 to 17 s each on 16 vCPUs (AMD EPYC, Intel Xeon).", "HSE06 band edges of a bulk crystal in our DFT code, 2 runs (4 to 5 atoms): 7 to 19 s each on 16 vCPUs (AMD EPYC, Intel Xeon).", "r²SCAN+rVV10 relaxation of a slab in our DFT code, 7 runs (48 to 123 atoms): 49 to 1,014 s each on 16 vCPUs (Intel Xeon).", "r²SCAN+rVV10 single point of a slab in our DFT code, 7 runs (48 to 123 atoms): 37 to 399 s each on 16 vCPUs (Intel Xeon)."]}